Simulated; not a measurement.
{"material": "P6₃/mmc Zr(10-11) on Cmc2₁ BaMgF₄(010)", "family": "metals on semiconductors and insulators", "design": {"substrate": "BaMgF4", "film": "Zr", "fit": 1}, "method": "One abrupt interface between two stoichiometric slabs in vacuum, at 0 K, with the film strained to the substrate. Indices are on the axes of each space group's standard setting. Each crystal was relaxed beforehand in r²SCAN+rVV10 in VASP. The learned potential PET-MAD ranked its faces and endings, and with D3 chose the arrangement, and but for magnetic metals and some other magnets set the film's thinning and inner displacements and each slab's far face, which DFT holds as they are. r²SCAN+rVV10 in our DFT code (PAW, 480 eV, dipole correction) relaxed up to 6 Å on each side of the interface, and the same atoms of each slab alone, for up to three pairs of endings. The values are those of the pair with the highest work of separation less the cost of its two cuts, which is the potential's less what the bare slabs gain in DFT. Band edges are those of the unstrained bulk crystals in HSE06, plus any spin–orbit shift from r²SCAN in VASP, lined up by the atoms' potentials in each slab's middle, and followed to the interface along any field there.", "check_against_measurements": {"summary": "The barriers were compared with published measurements on 249 pairs, whatever face was measured and with a pair's two barriers related by its measured gap, and were 0.45 eV off for electrons and 0.53 for holes (root mean square), with the largest misses on wide gaps. Their differences between two substrates under one metal beat predicting none, though for electrons only narrowly without the gaps of over 5 eV, but those between two metals on one substrate didn't: they were 0.44 eV off against 0.38, though 70% of those measured at 0.2 eV or more had the right sign. The works were compared with those of 62 pairs, mostly from liquid drops on ceramics or glass and then raised by 28% (the median by which the solid metals' calculated surface energies exceed their liquids' measured surface tensions), and were 0.76 J/m² too high on average, most of all on nitrides, SiC and diamond, and their differences were worse than predicting none (1.04 against 0.54 J/m²). The dipole is unchecked. Where two metals' barriers were calculated to differ by 0.65 eV or more, the measured difference was typically a third of that, so a ranking of metals is the calculation's, and may not hold in real contacts. The 25 electron barriers that were calculated at 0.6 eV or less, with 1.5 eV or more for holes, were 0.5 eV too low on average. About a fifth of the library was added after this comparison: most of its magnets, ordered alloys and semimetals, every crystal of over 24 atoms, and those with Pr, Nd or a noble gas. Eleven electron barriers with those metals, seven of them Cr's, were then 0.77 eV off, or 0.43 without Cr on BN, which was 2.2 eV too low. Three more were stopped unfinished.", "properties": {"electron barrier": {"bar": "missed, with an error in a change of substrate of 0.63 eV, against a bar of 0.40 and 1.31 for predicting no change", "least_change_taken_as_resolved": "0.65 eV"}, "hole barrier": {"bar": "missed, with an error in a change of substrate of 0.80 eV, against a bar of 0.40 and 1.71 for predicting no change", "least_change_taken_as_resolved": "0.8 eV"}}, "failed": {"a barrier's change between two metals on one substrate": "an error of 0.44 eV, against a bar of 0.40 and 0.38 for predicting no change", "work of separation": "an error in a change of 1.04 J/m², against a bar of 0.45 and 0.54 for predicting no change"}}, "known_limit": "Against measurements of liquid metals on crystals with a gap, this method's works of separation did worse than predicting no change. They are those of ideal, clean faces, and can be many times the measured ones, above all on diamond, SiC and nitrides. Our DFT code often warns that a k-mesh, which is shifted off Γ, lacks the crystal's symmetry. For 107 bulk crystals with that warning, the HSE06 gaps were within 0.1 eV of VASP's. Its effect on the slabs is untested.", "warnings": ["Nothing tests whether the two crystals would react, or whether this interface could be grown. Other faces, endings or oxygen contents can give very different values."], "substrate": {"formula": "BaMgF4", "space_group": "Cmc2_1", "lattice_lengths_A": [4.108, 14.245, 5.765], "face": "(010)", "cells_in_the_ending": 1, "outer_planes_before_relaxing": "F, F at 0.4 Å, Ba at 0.7 Å, MgF at 1.6 Å", "hse06_gap_eV": 9.46, "r2scan_rvv10_gap_without_spin_orbit_coupling_eV": 8.11, "spin_orbit_coupling_included": true, "bare_ionisation_energy_eV": 10.18, "bare_electron_affinity_eV": 0.71}, "film": {"formula": "Zr", "space_group": "P6_3/mmc", "lattice_lengths_A": [3.236, 3.236, 5.14], "face": "(10-11)", "cells_in_the_ending": 1, "outer_planes_before_relaxing": "Zr, Zr at 0.4 Å, Zr at 2.5 Å, Zr at 2.9 Å", "note": "The lattice lengths are the unstrained crystal's, and the bare levels the strained film's.", "bare_work_function_eV": 3.82}, "fit": "5 cells of Zr(10-11) on 4 of BaMgF₄(010), with [1-543] along [20-1], in 94.7 Å² and 194 atoms; the film is strained by +1.6% and −1.5% in the plane and +0.1% along its normal", "values": {"electron_barrier_eV": 1.7, "hole_barrier_eV": 7.76, "work_of_separation_J_per_m2": 0.8, "shortest_distance_across_A": 2.21, "interface_dipole_eV": 1.4}, "standard_errors": {}, "definitions": {"electron_barrier_eV": "The substrate's conduction edge less the Fermi level.", "hole_barrier_eV": "The Fermi level less the substrate's valence edge.", "work_of_separation_J_per_m2": "The energy to part the interface into two relaxed slabs, with the film still strained.", "shortest_distance_across_A": "The shortest distance between an atom of the substrate and one of the film.", "interface_dipole_eV": "How far joining raises the film's levels against the substrate's, from where a common vacuum level puts them."}, "search": ["the learned potential PET-MAD, with D3's dispersion, relaxed 32 placings, and has a work of separation of 1.02 J/m² for this one", "BaMgF₄ ends, before relaxing and in one cell of its face, in F, F at 0.4 Å, Ba at 0.7 Å, MgF at 1.6 Å", "Zr ends, before relaxing and in one cell of its face, in Zr, Zr at 0.4 Å, Zr at 2.5 Å, Zr at 2.9 Å"], "other_endings": [], "bonding": "shortest distance across 2.21 Å (Zr–F, the film's atom first); contacts within 1.17 times their covalent radii and 0.7 Å of both atoms' shortest: Zr–F 4.2 per nm² at 2.21–2.27 Å, Zr–Ba 4.2 per nm² at 3.57–4.02 Å", "structure": {"cell_A": [[8.217, 5.765, 0.0], [-8.217, 5.765, 0.0], [0.0, 0.0, 46.08]], "symbols": "F F Ba Mg F F F F Mg Ba F F F F Ba Mg F F F F Mg Ba F F F F Ba Mg F F F F Mg Ba F F F F Ba Mg F F F F Mg Ba F F F F Ba Mg F F F F Mg Ba F F F F Ba Mg F F F F Mg Ba F F F F Ba Mg F F F F Mg Ba F F F F Ba Mg F F F F Mg Ba F F F F Ba Mg F F F F Mg Ba F F F F Ba Mg F F F F Mg Ba F F F F Ba Mg F F F F Mg Ba F F F F Ba Mg F F F F Mg Ba F F Zr Zr Zr Zr Zr Zr Zr Zr Zr Zr Zr Zr Zr Zr Zr Zr Zr Zr Zr Zr Zr Zr Zr Zr Zr Zr Zr Zr Zr Zr Zr Zr Zr Zr Zr Zr Zr Zr Zr Zr Zr Zr Zr Zr Zr Zr Zr Zr Zr Zr", "substrate_atoms": 144, "positions_from_the_learned_potential_A": [[-2.05, 10.08, 6.94], [-2.05, 7.2, 7.31], [4.11, 2.89, 7.8], [6.16, 5.61, 8.38], [4.11, 5.57, 8.55], [-2.05, 9.65, 9.46], [-2.05, 6.73, 10.01], [-4.11, 8.43, 10.84], [-2.05, 8.46, 10.98], [4.11, 5.75, 11.81], [-2.05, 9.96, 12.17], [-2.05, 7.28, 12.54], [4.11, 4.4, 14.06], [-0.0, 7.08, 14.43], [-2.05, 8.63, 14.79], [4.11, 5.57, 15.61], [6.16, 5.54, 15.74], [4.11, 3.82, 16.54], [-4.11, 6.7, 17.18], [-2.05, 8.42, 17.98], [-4.11, 8.45, 18.11], [6.16, 5.75, 18.93], [4.11, 4.2, 19.29], [-0.0, 7.28, 19.66], [6.16, 4.4, 21.18], [-2.05, 7.08, 21.55], [4.1, 2.88, 21.79], [6.16, 5.59, 22.71], [4.11, 5.53, 22.88], [-2.01, 9.77, 23.91], [-2.06, 6.75, 24.28], [-0.0, 8.42, 25.22], [-2.03, 8.43, 25.35], [-0.0, 11.35, 25.78], [-1.96, 9.88, 26.7], [-1.99, 7.12, 26.81], [2.05, 4.31, 6.94], [-6.16, 7.2, 7.31], [-0.0, 2.89, 7.8], [2.06, 5.61, 8.38], [-0.0, 5.57, 8.55], [2.05, 3.89, 9.46], [-6.16, 6.73, 10.01], [0.0, 2.66, 10.84], [2.06, 2.69, 10.98], [0.0, 5.75, 11.81], [2.05, 4.2, 12.17], [2.05, 1.51, 12.54], [0.0, 4.4, 14.06], [-4.11, 7.08, 14.43], [2.05, 2.87, 14.79], [0.0, 5.57, 15.61], [2.05, 5.54, 15.74], [0.0, 3.82, 16.54], [0.0, 0.94, 17.18], [2.05, 2.66, 17.98], [0.0, 2.69, 18.11], [2.05, 5.75, 18.93], [0.0, 4.2, 19.29], [-4.11, 7.28, 19.66], [2.05, 4.4, 21.18], [-6.16, 7.08, 21.55], [-0.0, 2.89, 21.79], [2.05, 5.58, 22.71], [-0.0, 5.55, 22.87], [2.03, 3.87, 23.78], [-6.16, 6.73, 24.31], [-4.05, 8.46, 25.18], [2.1, 2.65, 25.32], [4.09, 5.51, 25.78], [2.06, 4.18, 26.43], [-5.79, 7.23, 26.87], [2.05, 10.08, 6.94], [2.05, 7.2, 7.31], [-0.0, 8.66, 7.8], [-6.16, 5.61, 8.38], [-0.0, 11.34, 8.55], [2.05, 9.65, 9.46], [2.05, 6.73, 10.01], [0.0, 8.43, 10.84], [2.06, 8.46, 10.98], [0.0, 11.52, 11.81], [2.05, 9.96, 12.17], [2.05, 7.28, 12.54], [0.0, 10.16, 14.06], [4.11, 7.08, 14.43], [2.05, 8.63, 14.79], [0.0, 11.33, 15.61], [-6.16, 5.54, 15.74], [0.0, 9.58, 16.54], [0.0, 6.7, 17.18], [2.05, 8.42, 17.98], [0.0, 8.45, 18.11], [-6.16, 5.75, 18.93], [0.0, 9.96, 19.29], [4.11, 7.28, 19.66], [-6.16, 4.4, 21.18], [2.05, 7.08, 21.55], [-0.0, 8.65, 21.79], [-6.17, 5.59, 22.71], [-0.0, 11.34, 22.87], [2.01, 9.76, 23.9], [2.05, 6.74, 24.28], [4.04, 8.45, 25.18], [2.02, 8.43, 25.35], [-4.1, 5.51, 25.78], [1.95, 9.88, 26.69], [1.98, 7.12, 26.81], [-2.05, 4.31, 6.94], [6.16, 7.2, 7.31], [-4.11, 2.89, 7.8], [-2.05, 5.61, 8.38], [-4.11, 5.57, 8.55], [-2.05, 3.89, 9.46], [6.16, 6.73, 10.01], [4.11, 8.43, 10.84], [-2.05, 2.69, 10.98], [-4.11, 5.75, 11.81], [-2.05, 4.2, 12.17], [-2.05, 1.51, 12.54], [-4.11, 4.4, 14.06], [-0.0, 1.32, 14.43], [-2.05, 2.87, 14.79], [-4.11, 5.57, 15.61], [-2.05, 5.54, 15.74], [-4.11, 3.82, 16.54], [4.11, 6.7, 17.18], [-2.05, 2.66, 17.98], [4.11, 8.45, 18.11], [-2.05, 5.75, 18.93], [-4.11, 4.2, 19.29], [-0.0, 1.51, 19.66], [-2.05, 4.4, 21.18], [6.16, 7.08, 21.55], [-4.11, 2.88, 21.79], [-2.05, 5.58, 22.71], [-4.11, 5.53, 22.87], [-2.03, 3.88, 23.79], [6.15, 6.74, 24.32], [-0.0, 2.55, 25.33], [-2.11, 2.65, 25.33], [-0.01, 5.52, 25.78], [-2.08, 4.18, 26.44], [5.79, 7.22, 26.88], [-4.89, 3.71, 39.14], [3.31, 6.27, 38.71], [-3.25, 2.53, 36.87], [4.95, 5.15, 36.34], [3.31, 7.01, 34.35], [-3.26, 3.89, 33.91], [5.03, 5.69, 31.86], [3.26, 8.35, 31.37], [-3.27, 4.56, 29.62], [5.08, 7.11, 29.04], [-1.61, 3.71, 39.14], [6.6, 6.27, 38.71], [0.04, 2.53, 36.87], [0.02, 10.92, 36.34], [-1.62, 1.25, 34.35], [0.02, 3.89, 33.91], [0.02, 11.42, 31.96], [-1.65, 2.61, 31.5], [0.01, 4.54, 29.65], [-0.0, 1.24, 29.36], [1.68, 3.71, 39.14], [-6.55, 6.27, 38.71], [3.33, 2.53, 36.87], [-4.91, 5.15, 36.34], [1.67, 1.25, 34.35], [3.31, 3.89, 33.91], [-4.98, 5.7, 31.86], [1.65, 2.61, 31.51], [3.29, 4.56, 29.63], [-5.1, 7.11, 29.03], [0.04, 9.48, 39.14], [0.02, 6.27, 38.71], [1.68, 8.29, 36.87], [1.67, 5.15, 36.34], [0.03, 7.01, 34.35], [1.67, 9.65, 33.91], [1.66, 5.77, 31.94], [0.0, 8.42, 31.3], [1.76, 10.18, 29.19], [1.7, 7.05, 29.0], [4.97, 3.71, 39.14], [-3.26, 6.27, 38.71], [-1.6, 8.29, 36.87], [-1.62, 5.15, 36.34], [-3.26, 7.01, 34.35], [-1.62, 9.65, 33.91], [-1.6, 5.77, 31.94], [-3.25, 8.34, 31.37], [-1.75, 10.18, 29.19], [-1.71, 7.05, 29.0]], "relaxed_positions_A": [[-2.05, 10.08, 6.94], [-2.05, 7.2, 7.31], [4.11, 2.89, 7.8], [6.16, 5.61, 8.38], [4.11, 5.57, 8.55], [-2.05, 9.65, 9.46], [-2.05, 6.73, 10.01], [-4.11, 8.43, 10.84], [-2.05, 8.46, 10.98], [4.11, 5.75, 11.81], [-2.05, 9.96, 12.17], [-2.05, 7.28, 12.54], [4.11, 4.4, 14.06], [0.0, 7.08, 14.43], [-2.05, 8.63, 14.79], [4.11, 5.57, 15.61], [6.16, 5.54, 15.74], [4.11, 3.82, 16.54], [-4.11, 6.7, 17.18], [-2.05, 8.42, 17.98], [-4.11, 8.45, 18.11], [6.16, 5.75, 18.93], [4.11, 4.2, 19.29], [0.0, 7.28, 19.66], [6.16, 4.4, 21.18], [-2.05, 7.08, 21.55], [4.12, 2.87, 21.92], [6.19, 5.58, 22.74], [4.12, 5.53, 22.84], [-2.03, 9.63, 23.74], [-2.07, 6.72, 24.28], [0.0, 8.36, 25.08], [-2.0, 8.45, 25.31], [0.0, 11.59, 26.19], [-1.94, 9.95, 26.56], [-1.96, 7.19, 26.8], [2.05, 4.31, 6.94], [-6.16, 7.2, 7.31], [-0.0, 2.89, 7.8], [2.06, 5.61, 8.38], [-0.0, 5.57, 8.55], [2.05, 3.89, 9.46], [-6.16, 6.73, 10.01], [0.0, 2.66, 10.84], [2.06, 2.69, 10.98], [0.0, 5.75, 11.81], [2.05, 4.2, 12.17], [2.05, 1.51, 12.54], [0.0, 4.4, 14.06], [-4.11, 7.08, 14.43], [2.05, 2.87, 14.79], [0.0, 5.57, 15.61], [2.05, 5.54, 15.74], [0.0, 3.82, 16.54], [0.0, 0.94, 17.18], [2.05, 2.66, 17.98], [0.0, 2.69, 18.11], [2.05, 5.75, 18.93], [0.0, 4.2, 19.29], [-4.11, 7.28, 19.66], [2.05, 4.4, 21.18], [-6.16, 7.08, 21.55], [0.0, 2.86, 21.9], [2.05, 5.56, 22.72], [0.0, 5.53, 22.84], [2.04, 3.79, 23.67], [-6.17, 6.69, 24.34], [-4.04, 8.47, 25.07], [2.12, 2.65, 25.28], [4.1, 5.53, 25.85], [2.07, 4.22, 26.31], [-5.74, 7.29, 26.85], [2.05, 10.08, 6.94], [2.05, 7.2, 7.31], [-0.0, 8.66, 7.8], [-6.16, 5.61, 8.38], [-0.0, 11.34, 8.55], [2.05, 9.65, 9.46], [2.05, 6.73, 10.01], [0.0, 8.43, 10.84], [2.06, 8.46, 10.98], [0.0, 11.52, 11.81], [2.05, 9.96, 12.17], [2.05, 7.28, 12.54], [0.0, 10.16, 14.06], [4.11, 7.08, 14.43], [2.05, 8.63, 14.79], [0.0, 11.33, 15.61], [-6.16, 5.54, 15.74], [0.0, 9.58, 16.54], [0.0, 6.7, 17.18], [2.05, 8.42, 17.98], [0.0, 8.45, 18.11], [-6.16, 5.75, 18.93], [0.0, 9.96, 19.29], [4.11, 7.28, 19.66], [-6.16, 4.4, 21.18], [2.05, 7.08, 21.55], [0.0, 8.63, 21.93], [-6.19, 5.58, 22.74], [0.0, 11.33, 22.79], [2.03, 9.64, 23.74], [2.07, 6.72, 24.28], [4.04, 8.47, 25.07], [2.0, 8.45, 25.31], [-4.1, 5.53, 25.85], [1.94, 9.95, 26.56], [1.97, 7.19, 26.8], [-2.05, 4.31, 6.94], [6.16, 7.2, 7.31], [-4.11, 2.89, 7.8], [-2.05, 5.61, 8.38], [-4.11, 5.57, 8.55], [-2.05, 3.89, 9.46], [6.16, 6.73, 10.01], [4.11, 8.43, 10.84], [-2.05, 2.69, 10.98], [-4.11, 5.75, 11.81], [-2.05, 4.2, 12.17], [-2.05, 1.51, 12.54], [-4.11, 4.4, 14.06], [0.0, 1.32, 14.43], [-2.05, 2.87, 14.79], [-4.11, 5.57, 15.61], [-2.05, 5.54, 15.74], [-4.11, 3.82, 16.54], [4.11, 6.7, 17.18], [-2.05, 2.66, 17.98], [4.11, 8.45, 18.11], [-2.05, 5.75, 18.93], [-4.11, 4.2, 19.29], [0.0, 1.51, 19.66], [-2.05, 4.4, 21.18], [6.16, 7.08, 21.55], [-4.12, 2.87, 21.92], [-2.05, 5.56, 22.72], [-4.12, 5.53, 22.84], [-2.04, 3.79, 23.67], [6.17, 6.69, 24.33], [0.0, 2.59, 25.2], [-2.12, 2.65, 25.28], [0.0, 5.57, 25.87], [-2.07, 4.21, 26.31], [5.74, 7.29, 26.85], [-4.91, 3.82, 39.23], [3.29, 6.38, 38.79], [-3.27, 2.64, 36.96], [4.93, 5.27, 36.42], [3.29, 7.12, 34.44], [-3.28, 4.0, 33.99], [5.01, 5.78, 31.92], [3.28, 8.39, 31.46], [-3.26, 4.62, 29.67], [5.1, 7.16, 29.02], [-1.63, 3.82, 39.23], [6.58, 6.38, 38.79], [0.02, 2.64, 36.96], [0.0, 11.03, 36.42], [-1.64, 1.36, 34.44], [0.0, 4.0, 33.99], [0.01, 11.5, 32.11], [-1.62, 2.69, 31.58], [0.0, 4.57, 29.72], [0.0, 1.28, 29.55], [1.66, 3.82, 39.23], [-6.57, 6.38, 38.79], [3.31, 2.64, 36.96], [-4.93, 5.27, 36.42], [1.65, 1.36, 34.44], [3.29, 4.0, 33.99], [-5.0, 5.78, 31.92], [1.63, 2.69, 31.58], [3.26, 4.62, 29.67], [-5.1, 7.16, 29.02], [0.02, 9.59, 39.23], [0.0, 6.38, 38.79], [1.66, 8.41, 36.96], [1.65, 5.27, 36.42], [0.01, 7.12, 34.44], [1.65, 9.76, 33.99], [1.61, 5.85, 32.0], [0.0, 8.48, 31.33], [1.86, 10.23, 29.32], [1.73, 7.1, 29.0], [4.95, 3.82, 39.23], [-3.28, 6.38, 38.79], [-1.62, 8.41, 36.96], [-1.64, 5.27, 36.42], [-3.28, 7.12, 34.44], [-1.64, 9.76, 33.99], [-1.6, 5.85, 32.0], [-3.28, 8.39, 31.46], [-1.86, 10.23, 29.32], [-1.72, 7.1, 29.0]], "largest_force_eV_per_A": 0.073}, "run_times": ["structure search with the learned potential PET-MAD and D3 (194 atoms): 333 s on 16 vCPUs (AMD EPYC).", "r²SCAN+rVV10 potentials and edges of a bulk crystal in our DFT code (12 atoms): 6 s on 16 vCPUs (AMD EPYC).", "HSE06 band edges of a bulk crystal in our DFT code (12 atoms): 13 s on 16 vCPUs (AMD EPYC).", "r²SCAN+rVV10 relaxation of a slab in our DFT code, 3 runs (50 to 194 atoms): 63 to 731 s each on 16 vCPUs (AMD EPYC, Intel Xeon).", "r²SCAN+rVV10 single point of a slab in our DFT code (194 atoms): 309 s on 60 vCPUs (AMD EPYC).", "r²SCAN+rVV10 single point of a slab in our DFT code, 2 runs (50 to 144 atoms): 48 to 313 s each on 16 vCPUs (AMD EPYC)."]}